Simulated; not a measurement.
{"property": "cleavage with guests", "host": "Rh", "host_structure": "fcc", "plane": "(1 1 1)", "guest": "Sb on Rh sites", "coverage": "4.0 per nm², which is 1 in 4 of the plane's own cells", "series": ["The cleavage of fcc Rh on (1 1 1), with guests on Rh sites, 1 in 4 cells", "The cleavage of fcc Rh on (1 1 1), with Sb on Rh sites"], "definition": "The guests lie in an ordered sheet at the cut. The work of separation is the energy to part the crystal at a cut, per unit area, and so is the sum of the two new faces' energies. The rigid one moves the two sides apart with no atom relaxed, and the traction is its slope with the opening. The relaxed work's change for each guest is the guest's energy on the new face less that in the crystal, which is the segregation energy in Rice and Wang's theory of embrittlement. A negative one weakens the crystal. The number of guests is fixed, as in a fast fracture, and every cell is neutral. The relaxed work takes them from their lowest form in the crystal to their lowest on a face, and the rigid one parts the crystal as it has relaxed around them. The rigid values are those of one cut. The cut one layer further along, or one that leaves the guests on the other half, can be weaker. Other defects of the same atoms in the crystal, such as an interstitial guest beside a vacancy, weren't searched, and may be lower. The z axis is the plane's normal, so a slab's upper face is (1 1 1).", "method": "r²SCAN in VASP 6.6.1 (a patched build), on 28 sites that are 15.4 Å thick, in a cell of 5.37 × 5.37 Å at 60°, with about 12.5 Å of vacuum once they're apart. The learned potential PET-MAD ranked the plane's cuts, of which r²SCAN's lowest was taken, and searched the clean faces for a reconstruction in this cell. It then relaxed the guest from the faces' outermost Rh sites, and from each sort of Rh site in the crystal, in 22 relaxations. r²SCAN relaxed the lowest forms, and every value and structure here is DFT's. In the crystal the plane's lattice and the cell's lean were held, and its height relaxed on the coarser mesh, so the traction at no opening isn't quite zero. The guest was given no moment of its own in its relaxations. In the guest's relaxations, the host's own atoms were given moments only on a face whose clean form has some. Proposed forms in which a layer peels off, or a whole dense plane of a clean face slides onto other sites, were left out, since in a metastable crystal they begin another phase. The slab's middle, with 4 of its atoms, was held as in the crystal. The rest was relaxed on 25 k-points, and the energy is on 75 k-points, with Methfessel–Paxton smearing of 0.16 eV and, where its faces differ, a dipole correction. A relaxation had that only if the slab has a gap and its two vacuum levels differ by over 1 eV. The closed cell has the same points in the plane, and its cut was opened by lengthening its third vector, with fewer points along that as it opens, which can move the curve's tail by up to 3% of the work. All values are from plane waves to 600 eV and the PAW datasets Rh_sv_GW and Sb_d_GW. Stresses were corrected for the basis's Pulay stress. Moments, parallel on each face, were tried on any d elements among the atoms that lose bonds. A magnetic state is given if it's over 4 meV lower, so where moments are just setting in, a traction can be too high by a few per cent of the peak. PBEsol, RPBE and r²SCAN+rVV10 repeated the key energies, and the traction at r²SCAN's peak, as single points on its structures, strained to their own lattices, but for r²SCAN+rVV10, which is on r²SCAN's. The other functionals had the starting moments of r²SCAN's magnetic states, and tried no others. Bader's charges are from critic2. Neighbours are listed out to 3.28 Å, or to 1.22 times the nearest one's distance if that is more, and gaps are those on the k-mesh. There is no spin–orbit coupling, zero-point motion or temperature.", "known_errors": "On the cases calculated so far, the main method missed its check against published measurements, most of them taken from abstracts or at second hand: against solutes' measured enthalpies of segregation to elements' surfaces, the sign was right in 63 of 69. The size was off by 85% (0.33 eV) at the median of 30, and typically 1.7 times the measured one, and the order was right in 87% of the pairs whose measurements differ by over 30%. In a few tests, a finer k-mesh, a thicker slab or single points in a second code, our DFT code, moved a guest's change in the relaxed work by about 0.01 eV, or under 1% of its cell's work. A harder search of 9 random cases moved none by over 0.01 eV. Those forms are included, but a face, or a guest on a site, may have a lower one too. The changes in the rigid work and the traction depend far more on the guest's form, and on how it lies to the cut: with N in AlN, two equally low forms give the first as 0.0 and −1.0 eV. ", "doubts": ["Some of these results are doubtful; see the notes after them."], "change_in_the_relaxed_work_eV_per_guest": {"r2SCAN": -1.53, "PBEsol": -1.58, "RPBE": null, "r2SCAN+rVV10": -1.58}, "agreement_on_that_change": "The methods agree on the sign. They span 0.05 eV, or 3% of their mean size.", "change_in_the_relaxed_work_percent": {"r2SCAN": -21.6, "PBEsol": -20.8, "RPBE": null, "r2SCAN+rVV10": -19.0}, "change_in_the_rigid_work_eV_per_guest": {"r2SCAN": -1.39, "PBEsol": -1.43, "RPBE": null, "r2SCAN+rVV10": -1.44}, "change_in_the_peak_traction_percent": {"r2SCAN": -18.6, "PBEsol": -18.2, "RPBE": null, "r2SCAN+rVV10": -17.7}, "agreement_on_the_traction's_change": "The methods agree on the sign. They span 0.9 percentage points, or 5% of their mean size.", "relaxed_work_of_separation_J_per_m2": {"with_guests": {"r2SCAN": 3.56, "PBEsol": 3.88, "RPBE": null, "r2SCAN+rVV10": 4.31}, "clean": {"r2SCAN": 4.54, "PBEsol": 4.91, "RPBE": 3.65, "r2SCAN+rVV10": 5.32}}, "peak_traction_GPa": {"with_guests": {"r2SCAN": 28.1, "PBEsol": 30.9, "RPBE": null, "r2SCAN+rVV10": 30.5}, "clean": {"r2SCAN": 34.5, "PBEsol": 37.8, "RPBE": 29.8, "r2SCAN+rVV10": 37.1}}, "cut": {"bonds_broken_in_the_cell": "12 Rh–Rh of 2.69 Å", "outermost_atoms": "4 Rh on both faces", "gap_between_its_atomic_planes_ang": 2.19}, "perfect_crystal_r2SCAN": {"space_group": "Fm-3m (225)", "conventional_cell_to_which_the_indices_refer": {"a_ang": 3.8}, "atoms": [{"element": "Rh", "neighbours_ang": "12 Rh at 2.687", "bader_charge_e": 0.0}]}, "guest_in_the_crystal_r2SCAN": {"distance_from_the_cut's_middle_ang": 1.13, "neighbours_ang": "6 Rh at 2.687, 6 Rh at 2.751", "bader_charge_e": 0.81, "expansion_along_the_normal_on_the_coarser_mesh_ang": 0.14, "that_on_the_finer_mesh_estimated_from_its_remaining_stress_ang": 0.12, "starts_on_the_coarser_mesh": [{"start": "one of the search's", "ended": "as the one given"}], "structure": {"cell_ang": [[5.374, 0.0, 0.0], [2.687, 4.654, 0.0], [-2.687, -1.551, 15.503]], "atoms_ang": ["Rh 1.344 0.776 1.129", "Rh 2.686 1.551 3.340", "Rh 4.031 2.327 5.541", "Rh 5.373 3.102 7.743", "Rh 6.718 3.879 9.911", "Rh 8.048 4.647 12.134", "Rh 2.674 3.110 1.154", "Rh 4.031 3.880 3.340", "Rh 5.373 4.655 5.545", "Rh 6.718 5.431 7.743", "Rh 8.060 6.206 9.948", "Rh 9.405 6.997 12.134", "Rh 10.749 7.757 14.395", "Rh 4.031 0.761 1.154", "Rh 5.376 1.551 3.340", "Rh 6.718 2.326 5.545", "Rh 8.062 3.102 7.743", "Rh 9.405 3.877 9.948", "Rh 10.762 4.647 12.134", "Rh 12.092 5.430 14.395", "Rh 5.387 3.110 1.154", "Rh 6.718 3.879 3.377", "Rh 8.062 4.655 5.545", "Rh 9.405 5.430 7.747", "Rh 10.750 6.206 9.948", "Rh 12.092 6.981 12.159", "Rh 13.436 7.757 14.395", "Sb 9.405 5.430 14.395"]}}, "guest_on_a_face_r2SCAN": {"face": "upper", "height_over_the_host's_outermost_atom_ang": 0.32, "neighbours_ang": "6 Rh at 2.706, 3 Rh at 2.923", "bader_charge_e": 0.52, "work_function_eV": {"upper_face": 4.72, "lower_face": 5.14}, "starts_on_the_coarser_mesh": [{"start": "one of the search's", "ended": "as the one given"}], "structure": {"cell_ang": [[5.374, 0.0, 0.0], [2.687, 4.654, 0.0], [0.0, 0.0, 25.7]], "atoms_ang": ["Rh 1.344 0.775 6.295", "Rh 2.689 1.552 8.442", "Rh 4.031 2.327 10.628", "Rh 5.375 3.103 12.832", "Rh 6.718 3.878 15.007", "Rh 8.067 4.657 17.227", "Rh 2.684 3.104 6.301", "Rh 4.031 3.876 8.442", "Rh 5.374 4.654 10.622", "Rh 6.718 5.430 12.832", "Rh 8.061 6.206 15.040", "Rh 9.405 6.975 17.227", "Rh 10.759 7.751 19.387", "Rh 4.031 0.771 6.301", "Rh 5.373 1.552 8.442", "Rh 6.718 2.326 10.622", "Rh 8.062 3.103 12.832", "Rh 9.405 3.878 15.040", "Rh 10.743 4.657 17.227", "Rh 12.092 5.441 19.387", "Rh 5.378 3.104 6.301", "Rh 6.718 3.878 8.445", "Rh 8.062 4.654 10.622", "Rh 9.405 5.430 12.832", "Rh 10.749 6.206 15.040", "Rh 12.092 6.981 17.215", "Rh 13.426 7.751 19.387", "Sb 9.405 5.430 19.709"]}}, "clean_slab_r2SCAN": {"work_function_eV": 5.12, "largest_move_from_the_crystal's_sites_ang": 0.05}, "rigid_opening_with_guests_r2SCAN": {"columns": ["opening_ang", "energy_J_per_m2", "traction_GPa"], "rows": ["0 | 0.0 | 0.43", "0.25 | 0.367 | 24.3", "0.45 | 0.906 | 28.1", "0.65 | 1.455 | 26.3", "0.9 | 2.051 | 21.3", "1.4 | 2.869 | 11.9", "2.2 | 3.443 | 3.86", "apart | 3.701 | –"]}, "rigid_opening_clean_r2SCAN": {"columns": ["opening_ang", "energy_J_per_m2", "traction_GPa"], "rows": ["0 | 0.0 | 0.17", "0.25 | 0.437 | 29.2", "0.45 | 1.093 | 34.5", "0.65 | 1.77 | 32.6", "0.9 | 2.513 | 26.8", "1.4 | 3.545 | 15.1", "2.2 | 4.276 | 4.88", "apart | 4.594 | –"]}, "notes_on_the_results": {"doubts": ["RPBE gave no result with the guests. The electrons didn't converge."]}, "run_times": ["r²SCAN relaxation of the crystal, in VASP (1 atoms): 168 s on 16 vCPUs (AMD EPYC).", "a search of cuts and their faces on the learned potential PET-MAD (7 atoms): 60 s on 16 vCPUs (Intel Xeon).", "r²SCAN relaxation of a slab, in VASP (7 atoms): 399 s on 16 vCPUs (AMD EPYC).", "r²SCAN trial of moments, in VASP (7 atoms): 632 s on 16 vCPUs (AMD EPYC).", "r²SCAN relaxation of a slab, from a shake, in VASP (7 atoms): 745 s on 16 vCPUs (AMD EPYC).", "a search of faces in a wider cell on the learned potential PET-MAD (28 atoms): 215 s on 16 vCPUs (AMD EPYC).", "r²SCAN relaxation of a slab, in VASP, 2 runs (28 atoms): 482 to 1,630 s each on 32 vCPUs (AMD EPYC).", "r²SCAN trial of moments, in VASP (28 atoms): 1,344 s on 32 vCPUs (AMD EPYC).", "r²SCAN relaxation of a slab, from a shake, in VASP (28 atoms): 6,677 s on 32 vCPUs (AMD EPYC).", "a search of a guest's sites on the learned potential PET-MAD (28 atoms): 72 s on 16 vCPUs (Intel Xeon).", "r²SCAN single point of the closed cell, in VASP, 3 runs (28 atoms): 384 to 1,121 s each on 32 vCPUs (AMD EPYC, Intel Xeon).", "r²SCAN single point of a slab, in VASP, 4 runs (28 atoms): 1,616 to 3,786 s each on 32 vCPUs (AMD EPYC, Intel Xeon).", "r²SCAN single point of a partly opened cut, in VASP, 12 runs (28 atoms): 842 to 1,710 s each on 32 vCPUs (AMD EPYC, Intel Xeon).", "PBEsol relaxation of the crystal, in VASP (1 atoms): 27 s on 16 vCPUs (AMD EPYC).", "PBEsol single point of the closed cell, in VASP, 2 runs (28 atoms): 501 to 628 s each on 32 vCPUs (AMD EPYC).", "PBEsol single point of a slab, in VASP, 4 runs (28 atoms): 475 to 5,143 s each on 32 vCPUs (AMD EPYC).", "PBEsol single point of a partly opened cut, in VASP, 2 runs (28 atoms): 564 to 688 s each on 32 vCPUs (AMD EPYC).", "RPBE relaxation of the crystal, in VASP (1 atoms): 35 s on 16 vCPUs (AMD EPYC).", "RPBE single point of the closed cell, in VASP, 2 runs (28 atoms): 401 to 601 s each on 32 vCPUs (AMD EPYC, Intel Xeon).", "RPBE single point of a slab, in VASP, 3 runs (28 atoms): 646 to 4,095 s each on 32 vCPUs (AMD EPYC, Intel Xeon).", "RPBE single point of a partly opened cut, in VASP, 2 runs (28 atoms): 758 to 7,704 s each on 32 vCPUs (AMD EPYC).", "r²SCAN+rVV10 single point of the closed cell, in VASP, 2 runs (28 atoms): 573 to 911 s each on 32 vCPUs (AMD EPYC).", "r²SCAN+rVV10 single point of a slab, in VASP, 4 runs (28 atoms): 882 to 3,014 s each on 32 vCPUs (AMD EPYC, Intel Xeon).", "r²SCAN+rVV10 single point of a partly opened cut, in VASP, 2 runs (28 atoms): 1,178 to 1,815 s each on 32 vCPUs (AMD EPYC).", "r²SCAN relaxation of the crystal with its guest, in VASP (28 atoms): 1,802 s on 32 vCPUs (AMD EPYC).", "a single point, in VASP, with no result: 9,383 s on 32 vCPUs (Intel Xeon)."]}